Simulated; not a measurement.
{"material": "Pnma CaH₂(100) on Fm-3m YN(100)", "family": "junctions of semiconductors and insulators", "design": {"substrate": "YN", "film": "CaH2", "fit": 1}, "method": "One abrupt interface between two stoichiometric slabs in vacuum, at 0 K, with the film strained to the substrate. Indices are on the axes of each space group's standard setting. Each crystal was relaxed beforehand in r²SCAN+rVV10 in VASP. The learned potential PET-MAD ranked its faces and endings, and with D3 chose the arrangement, and but for magnetic metals and some other magnets set the film's thinning and inner displacements and each slab's far face, which DFT holds as they are. r²SCAN+rVV10 in our DFT code (PAW, 480 eV, dipole correction) relaxed up to 6 Å on each side of the interface, and the same atoms of each slab alone, for up to three pairs of endings. The values are those of the pair with the highest work of separation less the cost of its two cuts, which is the potential's less what the bare slabs gain in DFT. Band edges are those of the unstrained bulk crystals in HSE06, plus any spin–orbit shift from r²SCAN in VASP, lined up by the atoms' potentials in each slab's middle, and followed to the interface along any field there.", "check_against_measurements": {"summary": "The valence offsets were compared with published measurements on 103 pairs, whatever face was measured, and the conduction offsets on 40, many of them derived from measured gaps. They were 0.91 and 0.93 eV off (root mean square). Half of the valence offsets were within 0.38 eV, but 19 missed by over 1 eV, and the worst by 3.9 eV. Sorted afterwards, those with a face that is said to be made neutral by a partly filled plane, or with a warning of a field, did no better than predicting no change, and those with a gap of over 6 eV were about 1.2 eV off. The work and the dipole are unchecked. About a fifth of the library was added after this comparison: most of its magnets, ordered alloys and semimetals, every crystal of over 24 atoms, and those with Pr, Nd or a noble gas.", "properties": {"valence offset": {"bar": "missed, with a mean error in a change of 0.92 eV, against a bar of 0.35 and 1.76 for predicting no change", "least_change_taken_as_resolved": "0.95 eV"}, "conduction offset": {"bar": "missed, with a mean error in a change of 0.70 eV, against a bar of 0.35 and 1.42 for predicting no change", "least_change_taken_as_resolved": "0.95 eV"}}}, "known_limit": "Our DFT code often warns that a k-mesh, which is shifted off Γ, lacks the crystal's symmetry. For 107 bulk crystals with that warning, the HSE06 gaps were within 0.1 eV of VASP's. Its effect on the slabs is untested.", "warnings": ["Nothing tests how far the two crystals would react in time, or whether this interface could be grown. Other faces, endings or oxygen contents can give very different values."], "substrate": {"formula": "YN", "space_group": "Fm-3m", "lattice_lengths_A": [4.887, 4.887, 4.887], "face": "(100)", "cells_in_the_ending": 1, "outer_planes_before_relaxing": "YN, YN at 2.4 Å", "on_the_relaxed_bare_face": "each element's outermost atom lies at a depth of 0.0 Å for Y and 0.0 Å for N", "hse06_gap_eV": 1.06, "r2scan_rvv10_gap_without_spin_orbit_coupling_eV": 0.55, "spin_orbit_coupling_included": true, "bare_ionisation_energy_eV": 3.99, "bare_electron_affinity_eV": 2.92}, "film": {"formula": "CaH2", "space_group": "Pnma", "lattice_lengths_A": [5.885, 3.543, 6.763], "face": "(100)", "cells_in_the_ending": 1, "outer_planes_before_relaxing": "H, H at 0.7 Å, Ca₂ at 1.3 Å, H at 1.9 Å", "on_the_relaxed_bare_face": "each element's outermost atom lies at a depth of 0.0 Å for H and 0.8 Å for Ca", "note": "The lattice lengths are the unstrained crystal's, and the bare levels the strained film's.", "hse06_gap_eV": 4.13, "r2scan_rvv10_gap_without_spin_orbit_coupling_eV": 3.54, "spin_orbit_coupling_included": false, "bare_ionisation_energy_eV": 5.96, "bare_electron_affinity_eV": 1.83}, "fit": "1 cell of CaH₂(100) on 2 of YN(100), with [010] along [011], in 23.9 Å² and 82 atoms; the film is strained by +2.2% and −2.5% in the plane and +0.1% along its normal", "values": {"valence_offset_eV": -1.03, "conduction_offset_eV": 2.03, "work_of_separation_J_per_m2": 1.37, "shortest_distance_across_A": 2.2, "interface_dipole_eV": 0.94, "alignment": "straddling (type I), with the lower conduction edge in YN and the higher valence edge in YN"}, "standard_errors": {}, "definitions": {"valence_offset_eV": "The film's valence edge less the substrate's.", "conduction_offset_eV": "The film's conduction edge less the substrate's.", "work_of_separation_J_per_m2": "The energy to part the interface into two relaxed slabs, with the film still strained.", "shortest_distance_across_A": "The shortest distance between an atom of the substrate and one of the film.", "interface_dipole_eV": "How far joining raises the film's levels against the substrate's, from where a common vacuum level puts them."}, "search": ["the learned potential PET-MAD, with D3's dispersion, relaxed 32 placings, and has a work of separation of 1.41 J/m² for this one", "YN ends, before relaxing and in one cell of its face, in YN, YN at 2.4 Å", "CaH₂ ends, before relaxing and in one cell of its face, in H, H at 0.7 Å, Ca₂ at 1.3 Å, H at 1.9 Å"], "other_endings": [], "bonding": "shortest distance across 2.20 Å (H–Y, the film's atom first); contacts within 1.17 times their covalent radii and 0.7 Å of both atoms' shortest: H–Y 8.4 per nm² at 2.20–2.27 Å, Ca–N 4.2 per nm² at 2.77 Å", "structure": {"cell_A": [[3.455, 0.0, 0.0], [0.0, 6.911, 0.0], [0.0, 0.0, 57.6]], "symbols": "Y N Y N Y N Y N Y N Y N Y N Y N Y N Y N Y N Y N Y N Y N Y N Y N Y N Y N Y N Y N H H Ca Ca H H H H Ca Ca H H H H Ca Ca H H H H Ca Ca H H H H Ca Ca H H H H Ca Ca H H H H Ca Ca H H", "substrate_atoms": 40, "positions_from_the_learned_potential_A": [[1.73, 1.73, 7.01], [3.45, 3.45, 7.05], [0.0, 0.0, 9.4], [1.72, 1.73, 9.38], [1.73, 1.73, 11.85], [3.46, -0.0, 11.85], [3.46, 3.46, 14.29], [1.73, 1.73, 14.29], [1.73, 1.73, 16.73], [-0.0, 3.46, 16.73], [0.0, 0.0, 19.18], [1.73, 1.73, 19.18], [1.73, 1.73, 21.62], [3.46, -0.0, 21.62], [0.0, 0.0, 24.06], [1.73, 1.73, 24.06], [1.73, 1.72, 26.52], [3.45, 3.46, 26.51], [0.0, 6.9, 28.93], [1.72, 1.73, 28.92], [1.73, 5.18, 7.01], [3.45, 6.91, 7.05], [0.0, 3.46, 9.4], [1.72, 5.18, 9.38], [1.73, 5.18, 11.85], [3.46, 3.46, 11.85], [3.46, 6.91, 14.29], [1.73, 5.18, 14.29], [1.73, 5.18, 16.73], [-0.0, 6.91, 16.73], [-0.0, 3.46, 19.18], [1.73, 5.18, 19.18], [1.73, 5.18, 21.62], [3.46, 3.46, 21.62], [-0.0, 3.46, 24.06], [1.73, 5.18, 24.06], [1.73, 5.18, 26.52], [3.45, 0.0, 26.52], [0.0, 3.46, 28.91], [1.72, 5.19, 28.92], [1.72, 0.35, 50.59], [1.72, 3.17, 50.36], [3.45, 1.67, 49.74], [1.72, 5.25, 49.42], [3.44, 6.44, 48.85], [3.45, 3.78, 48.26], [1.72, 1.35, 47.91], [1.72, 5.53, 47.19], [3.44, 6.84, 46.66], [1.72, 3.36, 46.57], [3.44, 2.08, 45.96], [3.44, 4.82, 45.31], [1.72, 0.31, 44.98], [1.72, 3.06, 44.3], [3.44, 1.77, 43.73], [1.72, 5.22, 43.61], [3.44, 6.51, 43.04], [3.45, 3.77, 42.36], [1.72, 1.37, 42.03], [1.72, 5.53, 41.35], [3.45, 6.83, 40.78], [1.72, 3.37, 40.66], [3.45, 2.08, 40.1], [3.44, 4.82, 39.42], [1.72, 0.31, 39.08], [1.72, 3.06, 38.41], [3.44, 1.77, 37.84], [1.72, 5.22, 37.72], [3.44, 6.51, 37.15], [3.45, 3.77, 36.47], [1.72, 1.37, 36.14], [1.72, 5.54, 35.48], [3.45, 6.81, 34.9], [1.72, 3.39, 34.8], [3.45, 2.07, 34.27], [3.45, 4.83, 33.53], [1.72, 0.32, 33.15], [1.72, 2.99, 32.6], [3.45, 1.77, 32.07], [1.72, 5.13, 31.7], [3.45, 6.61, 31.2], [3.45, 3.8, 31.09]], "relaxed_positions_A": [[1.73, 1.73, 7.01], [3.45, 3.45, 7.05], [0.0, 0.0, 9.4], [1.72, 1.73, 9.38], [1.73, 1.73, 11.85], [3.46, 0.0, 11.85], [3.46, 3.46, 14.29], [1.73, 1.73, 14.29], [1.73, 1.73, 16.73], [0.0, 3.46, 16.73], [0.0, 0.0, 19.18], [1.73, 1.73, 19.18], [1.73, 1.73, 21.62], [3.46, 0.0, 21.62], [0.0, 0.0, 24.06], [1.73, 1.73, 24.06], [1.73, 1.72, 26.51], [3.45, 3.46, 26.51], [0.0, 6.9, 28.92], [1.73, 1.73, 28.93], [1.73, 5.18, 7.01], [3.45, 6.91, 7.05], [0.0, 3.46, 9.4], [1.72, 5.18, 9.38], [1.73, 5.18, 11.85], [3.46, 3.46, 11.85], [3.46, 6.91, 14.29], [1.73, 5.18, 14.29], [1.73, 5.18, 16.73], [0.0, 6.91, 16.73], [0.0, 3.46, 19.18], [1.73, 5.18, 19.18], [1.73, 5.18, 21.62], [3.46, 3.46, 21.62], [0.0, 3.46, 24.06], [1.73, 5.18, 24.06], [1.73, 5.18, 26.51], [3.45, 0.0, 26.51], [0.0, 3.46, 28.9], [1.72, 5.19, 28.91], [1.72, 0.35, 50.6], [1.72, 3.18, 50.37], [3.45, 1.68, 49.75], [1.72, 5.26, 49.43], [3.45, 6.44, 48.86], [3.45, 3.79, 48.27], [1.72, 1.36, 47.92], [1.72, 5.54, 47.2], [3.45, 6.85, 46.67], [1.72, 3.36, 46.58], [3.45, 2.09, 45.97], [3.45, 4.83, 45.32], [1.72, 0.32, 44.98], [1.72, 3.06, 44.31], [3.45, 1.77, 43.74], [1.72, 5.23, 43.62], [3.45, 6.52, 43.05], [3.45, 3.77, 42.37], [1.72, 1.37, 42.04], [1.72, 5.54, 41.36], [3.45, 6.83, 40.79], [1.72, 3.38, 40.67], [3.45, 2.09, 40.11], [3.45, 4.83, 39.43], [1.72, 0.32, 39.09], [1.72, 3.06, 38.41], [3.45, 1.77, 37.85], [1.72, 5.23, 37.73], [3.45, 6.52, 37.16], [3.45, 3.77, 36.48], [1.72, 1.37, 36.15], [1.72, 5.53, 35.48], [3.45, 6.8, 34.9], [1.72, 3.38, 34.8], [3.45, 2.06, 34.27], [3.45, 4.81, 33.53], [1.72, 0.32, 33.16], [1.72, 3.0, 32.59], [3.45, 1.78, 32.06], [1.72, 5.14, 31.69], [3.45, 6.61, 31.17], [3.45, 3.8, 31.07]], "largest_force_eV_per_A": 0.032}, "run_times": ["structure search with the learned potential PET-MAD and D3 (82 atoms): 99 s on 16 vCPUs (AMD EPYC).", "r²SCAN+rVV10 potentials and edges of a bulk crystal in our DFT code, 2 runs (2 to 12 atoms): 4 s each on 16 vCPUs (AMD EPYC).", "HSE06 band edges of a bulk crystal in our DFT code, 2 runs (2 to 12 atoms): 5 s each on 16 vCPUs (AMD EPYC).", "r²SCAN+rVV10 relaxation of a slab in our DFT code, 3 runs (40 to 82 atoms): 23 to 170 s each on 16 vCPUs (AMD EPYC, Intel Xeon).", "r²SCAN+rVV10 single point of a slab in our DFT code, 3 runs (40 to 82 atoms): 14 to 149 s each on 16 vCPUs (AMD EPYC, Intel Xeon)."]}